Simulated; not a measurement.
{"formula": "ScCm(BO3)2", "space_group": "R-3", "property": "magnetic ordering temperature, exchange couplings and magnons", "method": {"name": "r²SCAN fit to collinear orders' energies, with a classical Monte Carlo", "program": "The DFT code and UppASD 6.0.2", "known_error": "Our tests had too few crystals with such spins to give its error."}, "notes": ["These values belong to the calculated collinear order, which may well not be the real one, and another order would have others.", "The couplings are from the energies of collinear orders, with the relaxed crystal held. 18 runs were made, in cells of up to 40 atoms. The k-meshes have 24 to 49 points.", "The Curie–Weiss temperature is much rougher than an ordering temperature, and can have the wrong sign where couplings compete.", "With the same couplings, quantum spins S would have mean-field and Curie–Weiss temperatures (S + 1)/S times as large as these classical ones.", "The remaining notes are on the crystal's structure and ground state.", "Nearly all the compounds of Cm from which the hull is built are copies of like elements' compounds, so a missing competing phase is likelier than usual.", "The gap in r²SCAN is typically 20 to 30% too narrow, by our tests.", "With spin–orbit coupling a gap in r²SCAN is usually too narrow, so it needn't be nearer the real one than the gap without.", "r²SCAN can choose the wrong magnetic order, or give one to a crystal that really has none."], "caution": "Some of these results are doubtful; see the notes after them.", "structure": {"cell": {"a": 4.936, "c": 16.248}, "sites": [["Sc", "3a", 0, 0, 0], ["Cm", "3b", 0, 0, 0.5], ["B", "6c", 0, 0, 0.2571], ["O", "18f", 0.0327, 0.2938, 0.7446]], "relaxed_in": "r²SCAN", "starting_structure": "a guess, made by putting other elements into another crystal's structure, with its cell estimated from like compounds, by learned potentials and a fit to DFT's volumes"}, "values": {"curie_temperature_K": null}, "ground_state": {"method": "r²SCAN", "program": "dft", "energy_above_hull_meV_per_atom": 11, "magnetic_order": "ferromagnetic", "kind_of_order_is_decided_in_this_method": false}, "notes_on_the_results": {"notes": ["Because of the f moments of Cm, none of the figures below is given as a value.", "They are fitted to E = −Σ J e·e over pairs of unit vectors, so a positive J favours parallel spins. There are 6 couplings, out to 9.3 Å, which take in those of longer bonds. Of the couplings, 1 is too small to tell from none, and taken as none. The fit misses the energies by 0.00 meV per spin, where those energies span 0.18 meV per spin. The spins are Cm 7.0 μB, by the orders' net moments. Spin–orbit coupling is left out, and the functional describes the f moments of Cm badly, so what follows may be far from the truth. One of the orders lies 0.18 meV per spin below the calculated order.", "The chief couplings in meV, each with the first atom's number of such neighbours: Cm–Cm −0.01 (6 at 4.94 Å), −0.03 (6 at 6.12 Å), 0.00 (6 at 7.86 Å), 0.00 (6 at 8.55 Å), 0.00 (6 at 9.28 Å).", "All of one atom's couplings add up to: Cm −0.26 meV.", "Cooled in UppASD, the model ends in another collinear order, 0.18 meV per spin below this order. In that state the Cm–Cm pairs at 6.12 Å that are parallel in this order have a mean cosine of −1.00, and the Cm–Cm pairs at 7.86 Å that are parallel in this order have a mean cosine of −1.00.", "In a classical Monte Carlo (UppASD) the cooled state orders at 0.19 K, against 0.40 K in mean field. That state isn't the collinear order that was calculated. In two directions or three the order has next to no stiffness against a slow twist, since its couplings are weak there, or cancel. The Monte Carlo's figure then rests on what little holds the order together, and on the shape of the sample that was simulated, so it isn't given as a value. Whether and where the real crystal orders would also depend on quantum fluctuations and on the anisotropy, which is left out. The Curie–Weiss temperature is −1.00 K for these classical spins.", "The remaining notes are on the crystal's structure and ground state.", "The magnetic order is undecided, since the lowest states are too close to rank with confidence.", "The gap depends on the order: in r²SCAN and on the same k-points, another state, with opposed spins and no net moment, has a gap that is 0.12 eV wider."]}, "run_times": {"this_property": ["r²SCAN single point, 2 runs (20 atoms, 49 k-points, spin-polarised): 16 to 24 s each on 4 vCPUs (Intel Xeon).", "r²SCAN single point, 16 runs (spin-polarised): from 11 s (20 atoms, 40 k-points) to 62 s (40 atoms, 24 k-points) on 16 vCPUs (Intel Xeon), summing to 10 min.", "UppASD, classical Heisenberg Monte Carlo temperature scan with the model's ground state (1 spin and 15 couplings per cell, supercells of some thousands of spins): 31 s on 16 vCPUs (AMD EPYC).", "Together these used 2.9 vCPU-hours."]}}